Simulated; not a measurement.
{"formula": "La5GeBi2", "space_group": "Pnma", "property": "Bader charges", "method": {"name": "r²SCAN+rVV10, with Bader's analysis of the density", "program": "our DFT code", "known_error": "In our tests on over 100 crystals, our DFT code's and VASP's mean charges of an element differed by 0.01 e in the median, and by about 0.3 e at most, in perchlorates, where our DFT code's match a calculation with all the electrons."}, "notes": ["Sites are numbered by element in the order of the structure's list, and are given only where an element's atoms differ by 0.05 e or more.", "A Bader charge is not an oxidation state: in a salt it's usually smaller, and in an alloy it also counts how the atoms share the space.", "Our own script averages the atoms' charges, and gives any maximum of the density on a bond between two like atoms of a non-metal or metalloid to those atoms.", "Electrons between the atoms, as in an electride, count as an atom's unless the density has a maximum there.", "The values leave out spin–orbit coupling.", "The remaining notes are on the crystal's structure and ground state.", "r²SCAN+rVV10 can give a metal moments that are too large, or that the real one lacks, and can choose the wrong order."], "caution": "The crystal's structure or ground state is in some doubt; see the notes after the results.", "values": {"mean_charges_e": {"La": 1.08, "Ge": -1.98, "Bi": -1.72}, "charges_of_unlike_sites_e": {"La1": 0.99, "La2": 1.29, "La3": 1.16, "La4": 0.99}, "mean_basin_volumes_Å3": {"La": 27.9, "Ge": 35.1, "Bi": 43.6}}, "structure": {"cell": {"a": 12.763, "b": 9.715, "c": 8.454}, "sites": [["La", "4c", -0.0002, 0.25, 0.0327], ["La", "4c", 0.2118, 0.25, 0.3423], ["La", "4c", 0.296, 0.25, 0.8632], ["La", "8d", 0.0604, 0.0483, 0.6844], ["Ge", "4c", 0.4761, 0.25, 0.0953], ["Bi", "8d", 0.175, 0.5071, 0.0721]], "relaxed_in": "r²SCAN+rVV10", "starting_structure": "a guess, made by putting other elements into another crystal's structure, and relaxing or resizing it with learned potentials"}, "ground_state": {"method": "r²SCAN+rVV10", "program": "our DFT code", "energy_above_hull_meV_per_atom": 0, "magnetic_order": "antiferromagnetic", "kind_of_order_is_decided_in_this_method": false}, "notes_on_the_results": {"notes": ["The remaining notes are on the crystal's structure and ground state.", "The magnetic order is undecided, since the lowest states are too close to rank with confidence."]}, "run_times": {"this_property": ["Our DFT code, r²SCAN+rVV10 single point with Bader charges, with its SCF unconverged (32 atoms, 96 k-points, spin-polarised): 24 min on 16 vCPUs (Intel Xeon).", "Our DFT code, r²SCAN+rVV10 single point with Bader charges (32 atoms, 96 k-points, spin-polarised): 21 min on 32 vCPUs (Intel Xeon).", "Together these used 18 vCPU-hours."]}}